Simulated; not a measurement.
{"material": "Fm-3m NiSi₂(110) on F-43m GaSb(110)", "family": "metals on semiconductors and insulators", "design": {"substrate": "GaSb", "film": "NiSi2", "fit": 1}, "method": "One abrupt interface between two stoichiometric slabs in vacuum, at 0 K, with the film strained to the substrate. Indices are on the axes of each space group's standard setting. Each crystal was relaxed beforehand in r²SCAN+rVV10 in VASP. The learned potential PET-MAD ranked its faces and endings, and with D3 chose the arrangement, and but for magnetic metals and some other magnets set the film's thinning and inner displacements and each slab's far face, which DFT holds as they are. r²SCAN+rVV10 in our DFT code (PAW, 480 eV, dipole correction) relaxed up to 6 Å on each side of the interface, and the same atoms of each slab alone, for up to three pairs of endings. The values are those of the pair with the highest work of separation less the cost of its two cuts, which is the potential's less what the bare slabs gain in DFT. Band edges are those of the unstrained bulk crystals in HSE06, plus any spin–orbit shift from r²SCAN in VASP, lined up by the atoms' potentials in each slab's middle, and followed to the interface along any field there.", "check_against_measurements": {"summary": "The barriers were compared with published measurements on 249 pairs, whatever face was measured and with a pair's two barriers related by its measured gap, and were 0.45 eV off for electrons and 0.53 for holes (root mean square), with the largest misses on wide gaps. Their differences between two substrates under one metal beat predicting none, though for electrons only narrowly without the gaps of over 5 eV, but those between two metals on one substrate didn't: they were 0.44 eV off against 0.38, though 70% of those measured at 0.2 eV or more had the right sign. The works were compared with those of 62 pairs, mostly from liquid drops on ceramics or glass and then raised by 28% (the median by which the solid metals' calculated surface energies exceed their liquids' measured surface tensions), and were 0.76 J/m² too high on average, most of all on nitrides, SiC and diamond, and their differences were worse than predicting none (1.04 against 0.54 J/m²). The dipole is unchecked. Where two metals' barriers were calculated to differ by 0.65 eV or more, the measured difference was typically a third of that, so a ranking of metals is the calculation's, and may not hold in real contacts. The 25 electron barriers that were calculated at 0.6 eV or less, with 1.5 eV or more for holes, were 0.5 eV too low on average. About a fifth of the library was added after this comparison: most of its magnets, ordered alloys and semimetals, every crystal of over 24 atoms, and those with Pr, Nd or a noble gas. Eleven electron barriers with those metals, seven of them Cr's, were then 0.77 eV off, or 0.43 without Cr on BN, which was 2.2 eV too low. Three more were stopped unfinished.", "properties": {"electron barrier": {"bar": "missed, with an error in a change of substrate of 0.63 eV, against a bar of 0.40 and 1.31 for predicting no change", "least_change_taken_as_resolved": "0.65 eV"}, "hole barrier": {"bar": "missed, with an error in a change of substrate of 0.80 eV, against a bar of 0.40 and 1.71 for predicting no change", "least_change_taken_as_resolved": "0.8 eV"}}, "failed": {"a barrier's change between two metals on one substrate": "an error of 0.44 eV, against a bar of 0.40 and 0.38 for predicting no change", "work of separation": "an error in a change of 1.04 J/m², against a bar of 0.45 and 0.54 for predicting no change"}}, "known_limit": "Against measurements of liquid metals on crystals with a gap, this method's works of separation did worse than predicting no change. They are those of ideal, clean faces, and can be many times the measured ones, above all on diamond, SiC and nitrides. Our DFT code often warns that a k-mesh, which is shifted off Γ, lacks the crystal's symmetry. For 107 bulk crystals with that warning, the HSE06 gaps were within 0.1 eV of VASP's. Its effect on the slabs is untested.", "warnings": ["Nothing tests how far the two crystals would react in time, or whether this interface could be grown. Other faces, endings or oxygen contents can give very different values."], "substrate": {"formula": "GaSb", "space_group": "F-43m", "lattice_lengths_A": [6.11, 6.11, 6.11], "face": "(110)", "cells_in_the_ending": 1, "outer_planes_before_relaxing": "GaSb, GaSb at 2.2 Å", "on_the_relaxed_bare_face": "each element's outermost atom lies at a depth of 0.0 Å for Sb and 0.8 Å for Ga", "hse06_gap_eV": 0.61, "r2scan_rvv10_gap_without_spin_orbit_coupling_eV": 0.49, "spin_orbit_coupling_included": true, "bare_ionisation_energy_eV": 4.57, "bare_electron_affinity_eV": 3.96}, "film": {"formula": "NiSi2", "space_group": "Fm-3m", "lattice_lengths_A": [5.375, 5.375, 5.375], "face": "(110)", "cells_in_the_ending": 1, "outer_planes_before_relaxing": "NiSi₂, NiSi₂ at 1.9 Å", "on_the_relaxed_bare_face": "each element's outermost atom lies at a depth of 0.0 Å for Si and 0.1 Å for Ni", "note": "The lattice lengths are the unstrained crystal's, and the bare levels the strained film's.", "bare_work_function_eV": 4.68}, "fit": "4 cells of NiSi₂(110) on 3 of GaSb(110), with [1-10] along [1-1-2], in 79.2 Å² and 150 atoms; the film is strained by −1.6% and −1.6% in the plane and +1.4% along its normal", "values": {"electron_barrier_eV": 0.45, "hole_barrier_eV": 0.16, "work_of_separation_J_per_m2": 1.08, "shortest_distance_across_A": 2.45, "interface_dipole_eV": 0.27}, "standard_errors": {}, "definitions": {"electron_barrier_eV": "The substrate's conduction edge less the Fermi level.", "hole_barrier_eV": "The Fermi level less the substrate's valence edge.", "work_of_separation_J_per_m2": "The energy to part the interface into two relaxed slabs, with the film still strained.", "shortest_distance_across_A": "The shortest distance between an atom of the substrate and one of the film.", "interface_dipole_eV": "How far joining raises the film's levels against the substrate's, from where a common vacuum level puts them."}, "search": ["the learned potential PET-MAD, with D3's dispersion, relaxed 32 placings, and has a work of separation of 1.05 J/m² for this one", "GaSb ends, before relaxing and in one cell of its face, in GaSb, GaSb at 2.2 Å", "NiSi₂ ends, before relaxing and in one cell of its face, in NiSi₂, NiSi₂ at 1.9 Å"], "other_endings": [], "bonding": "shortest distance across 2.45 Å (Ni–Ga, the film's atom first); contacts within 1.17 times their covalent radii and 0.7 Å of both atoms' shortest: Ni–Ga 2.5 per nm² at 2.45 Å, Si–Ga 5.1 per nm² at 2.51–2.72 Å, Ni–Sb 2.5 per nm² at 2.60–2.61 Å, Si–Sb 5.1 per nm² at 2.67–2.91 Å", "structure": {"cell_A": [[4.32, 6.11, 0.0], [-8.64, 6.11, 0.0], [0.0, 0.0, 50.4]], "symbols": "Ga Sb Ga Sb Ga Sb Ga Sb Ga Sb Ga Sb Ga Sb Ga Sb Ga Sb Ga Sb Ga Sb Ga Sb Ga Sb Ga Sb Ga Sb Ga Sb Ga Sb Ga Sb Ga Sb Ga Sb Ga Sb Ga Sb Ga Sb Ga Sb Ga Sb Ga Sb Ga Sb Ga Sb Ga Sb Ga Sb Ga Sb Ga Sb Ga Sb Ni Si Si Ni Si Si Ni Si Si Ni Si Si Ni Si Si Ni Si Si Ni Si Si Ni Si Si Ni Si Si Ni Si Si Ni Si Si Ni Si Si Ni Si Si Ni Si Si Ni Si Si Ni Si Si Ni Si Si Ni Si Si Ni Si Si Ni Si Si Ni Si Si Ni Si Si Ni Si Si Ni Si Si Ni Si Si Ni Si Si Ni Si Si Ni Si Si", "substrate_atoms": 66, "positions_from_the_learned_potential_A": [[-0.01, 6.57, 8.15], [-2.17, 7.85, 7.37], [-2.16, 9.14, 9.71], [-4.32, 4.57, 9.84], [-4.32, 6.12, 11.98], [-2.16, 7.66, 11.95], [-2.16, 9.16, 14.13], [-4.32, 10.69, 14.13], [-4.32, 6.11, 16.29], [-2.16, 7.64, 16.29], [-2.16, 9.16, 18.45], [-4.32, 10.69, 18.45], [-4.32, 6.11, 20.61], [-2.16, 7.64, 20.61], [-2.16, 9.16, 22.77], [-4.32, 10.69, 22.77], [-4.35, 6.09, 24.93], [-2.18, 7.59, 24.9], [-2.19, 9.05, 27.07], [-4.29, 10.63, 27.09], [-4.48, 5.81, 29.26], [-2.26, 7.48, 29.2], [-4.33, 6.57, 8.15], [-6.49, 7.85, 7.37], [-6.48, 9.14, 9.71], [-4.32, 10.68, 9.84], [0.0, 0.01, 11.98], [-6.48, 7.66, 11.95], [-6.48, 9.16, 14.13], [0.0, 4.58, 14.13], [0.0, 0.0, 16.29], [-6.48, 7.64, 16.29], [2.16, 3.05, 18.45], [0.0, 4.58, 18.45], [0.0, 0.0, 20.61], [-6.48, 7.64, 20.61], [-6.48, 9.16, 22.77], [0.0, 4.58, 22.77], [-4.31, 12.21, 24.94], [-6.49, 7.64, 24.94], [2.12, 3.16, 27.03], [0.02, 4.7, 27.13], [-4.2, 12.0, 29.32], [-6.55, 7.69, 29.16], [-0.01, 0.46, 8.15], [-2.17, 1.74, 7.37], [-2.16, 3.03, 9.71], [0.0, 4.57, 9.84], [0.0, 6.12, 11.98], [-2.16, 1.55, 11.95], [-2.16, 3.05, 14.13], [-4.32, 4.58, 14.13], [0.0, 6.11, 16.29], [2.16, 7.64, 16.29], [-2.16, 3.05, 18.45], [-4.32, 4.58, 18.45], [0.0, 6.11, 20.61], [2.16, 7.64, 20.61], [-2.16, 3.05, 22.77], [-4.32, 4.58, 22.77], [0.02, 6.14, 24.91], [-2.13, 1.54, 24.93], [-2.1, 3.18, 27.0], [-4.38, 4.47, 27.02], [0.1, 6.11, 29.42], [-1.95, 1.58, 29.05], [1.11, 5.24, 42.92], [3.34, 5.95, 43.02], [-3.29, 10.63, 43.03], [-4.3, 11.34, 40.95], [-4.29, 9.04, 41.11], [2.18, 4.47, 41.11], [1.1, 5.23, 39.14], [3.27, 5.99, 39.13], [-3.22, 10.58, 39.13], [-4.3, 11.34, 37.23], [-4.28, 9.04, 37.23], [2.17, 4.48, 37.23], [1.12, 5.21, 35.34], [3.29, 5.98, 35.3], [-3.24, 10.59, 35.31], [-4.29, 11.34, 33.39], [-4.25, 9.05, 33.35], [2.15, 4.48, 33.36], [1.0, 5.25, 31.54], [3.21, 5.96, 31.51], [-3.19, 10.62, 31.36], [-3.21, 8.29, 42.92], [-0.98, 9.0, 43.02], [1.04, 7.58, 43.03], [0.02, 8.28, 40.95], [0.03, 5.99, 41.11], [-2.14, 7.53, 41.11], [-3.22, 8.28, 39.14], [-1.05, 9.05, 39.13], [1.1, 7.52, 39.13], [0.02, 8.28, 37.23], [0.04, 5.98, 37.23], [-2.15, 7.53, 37.23], [-3.24, 8.3, 35.33], [-1.07, 9.06, 35.36], [1.12, 7.51, 35.35], [0.02, 8.28, 33.55], [0.02, 5.97, 33.44], [-2.13, 7.54, 33.42], [-3.11, 8.28, 31.51], [-0.93, 9.04, 31.46], [0.98, 7.57, 31.52], [-1.05, 2.18, 42.92], [1.18, 2.89, 43.02], [-5.45, 7.58, 43.03], [-6.46, 8.28, 40.95], [-6.45, 5.99, 41.11], [0.02, 1.42, 41.11], [-1.06, 2.17, 39.14], [1.11, 2.94, 39.13], [-5.38, 7.52, 39.13], [-6.46, 8.28, 37.23], [-6.44, 5.98, 37.23], [0.01, 1.42, 37.23], [-1.04, 2.16, 35.32], [1.13, 2.92, 35.3], [-5.4, 7.54, 35.29], [-6.47, 8.29, 33.36], [-6.43, 5.96, 33.32], [-0.02, 1.44, 33.3], [-1.18, 2.22, 31.47], [1.05, 2.95, 31.37], [-5.29, 7.54, 31.52], [-5.37, 5.24, 42.92], [-3.14, 5.95, 43.02], [-1.12, 4.52, 43.03], [-2.14, 5.23, 40.95], [-2.13, 2.93, 41.11], [-4.3, 4.47, 41.11], [-5.38, 5.23, 39.14], [-3.21, 5.99, 39.13], [-1.06, 4.47, 39.13], [-2.14, 5.23, 37.23], [-2.12, 2.93, 37.23], [-4.31, 4.48, 37.23], [-5.4, 5.24, 35.33], [-3.23, 6.0, 35.35], [-1.04, 4.46, 35.36], [-2.14, 5.23, 33.55], [-2.13, 2.94, 33.4], [-4.31, 4.46, 33.42], [-5.26, 5.2, 31.5], [-3.12, 5.93, 31.56], [-1.16, 4.51, 31.46]], "relaxed_positions_A": [[-0.01, 6.57, 8.15], [-2.17, 7.85, 7.37], [-2.16, 9.14, 9.71], [-4.32, 4.57, 9.84], [-4.32, 6.12, 11.98], [-2.16, 7.66, 11.95], [-2.16, 9.16, 14.13], [-4.32, 10.69, 14.13], [-4.32, 6.11, 16.29], [-2.16, 7.64, 16.29], [-2.16, 9.16, 18.45], [-4.32, 10.69, 18.45], [-4.32, 6.11, 20.61], [-2.16, 7.64, 20.61], [-2.16, 9.16, 22.77], [-4.32, 10.69, 22.77], [-4.36, 6.09, 24.92], [-2.18, 7.57, 24.88], [-2.21, 9.01, 27.07], [-4.28, 10.63, 27.09], [-4.52, 5.71, 29.24], [-2.28, 7.41, 29.2], [-4.33, 6.57, 8.15], [-6.49, 7.85, 7.37], [-6.48, 9.14, 9.71], [-4.32, 10.68, 9.84], [0.0, 0.01, 11.98], [-6.48, 7.66, 11.95], [-6.48, 9.16, 14.13], [0.0, 4.58, 14.13], [0.0, 0.0, 16.29], [-6.48, 7.64, 16.29], [2.16, 3.05, 18.45], [0.0, 4.58, 18.45], [0.0, 0.0, 20.61], [-6.48, 7.64, 20.61], [-6.48, 9.16, 22.77], [0.0, 4.58, 22.77], [-4.31, 12.2, 24.95], [-6.49, 7.65, 24.94], [2.13, 3.13, 27.05], [0.06, 4.74, 27.12], [-4.25, 12.0, 29.34], [-6.55, 7.65, 29.2], [-0.01, 0.46, 8.15], [-2.17, 1.74, 7.37], [-2.16, 3.03, 9.71], [0.0, 4.57, 9.84], [0.0, 6.12, 11.98], [-2.16, 1.55, 11.95], [-2.16, 3.05, 14.13], [-4.32, 4.58, 14.13], [0.0, 6.11, 16.29], [2.16, 7.64, 16.29], [-2.16, 3.05, 18.45], [-4.32, 4.58, 18.45], [0.0, 6.11, 20.61], [2.16, 7.64, 20.61], [-2.16, 3.05, 22.77], [-4.32, 4.58, 22.77], [0.04, 6.15, 24.9], [-2.11, 1.55, 24.91], [-2.06, 3.21, 26.96], [-4.39, 4.43, 26.97], [0.17, 6.16, 29.4], [-1.89, 1.67, 29.04], [1.1, 5.25, 42.94], [3.34, 5.96, 43.04], [-3.29, 10.65, 43.05], [-4.3, 11.35, 40.97], [-4.29, 9.06, 41.13], [2.17, 4.49, 41.12], [1.1, 5.24, 39.16], [3.26, 6.0, 39.15], [-3.22, 10.59, 39.15], [-4.3, 11.35, 37.25], [-4.29, 9.05, 37.25], [2.16, 4.49, 37.25], [1.13, 5.22, 35.36], [3.29, 5.99, 35.3], [-3.26, 10.61, 35.3], [-4.3, 11.35, 33.38], [-4.25, 9.06, 33.33], [2.13, 4.49, 33.35], [0.96, 5.3, 31.55], [3.16, 6.0, 31.52], [-3.15, 10.57, 31.35], [-3.22, 8.3, 42.94], [-0.98, 9.01, 43.04], [1.03, 7.59, 43.05], [0.02, 8.3, 40.97], [0.03, 6.0, 41.13], [-2.15, 7.54, 41.12], [-3.22, 8.3, 39.16], [-1.06, 9.06, 39.15], [1.1, 7.53, 39.15], [0.02, 8.3, 37.25], [0.03, 5.99, 37.25], [-2.16, 7.54, 37.25], [-3.25, 8.32, 35.35], [-1.08, 9.07, 35.37], [1.12, 7.52, 35.37], [0.02, 8.29, 33.59], [0.0, 5.99, 33.46], [-2.12, 7.54, 33.44], [-3.08, 8.25, 31.52], [-0.92, 9.02, 31.47], [0.98, 7.59, 31.55], [-1.06, 2.19, 42.94], [1.18, 2.9, 43.04], [-5.45, 7.59, 43.05], [-6.46, 8.3, 40.97], [-6.45, 6.0, 41.13], [0.01, 1.43, 41.12], [-1.06, 2.19, 39.16], [1.1, 2.95, 39.15], [-5.38, 7.53, 39.15], [-6.46, 8.3, 37.25], [-6.45, 5.99, 37.25], [0.0, 1.43, 37.25], [-1.03, 2.17, 35.33], [1.13, 2.93, 35.29], [-5.42, 7.55, 35.28], [-6.46, 8.3, 33.34], [-6.44, 5.97, 33.3], [-0.01, 1.45, 33.29], [-1.21, 2.25, 31.49], [0.99, 3.0, 31.37], [-5.25, 7.51, 31.53], [-5.38, 5.25, 42.94], [-3.14, 5.96, 43.04], [-1.13, 4.54, 43.05], [-2.14, 5.24, 40.97], [-2.13, 2.95, 41.13], [-4.31, 4.49, 41.12], [-5.38, 5.24, 39.16], [-3.22, 6.0, 39.15], [-1.06, 4.48, 39.15], [-2.14, 5.24, 37.25], [-2.13, 2.94, 37.25], [-4.32, 4.49, 37.25], [-5.42, 5.26, 35.34], [-3.24, 6.01, 35.37], [-1.05, 4.47, 35.37], [-2.15, 5.25, 33.58], [-2.15, 2.96, 33.42], [-4.3, 4.46, 33.44], [-5.24, 5.18, 31.51], [-3.12, 5.93, 31.55], [-1.19, 4.53, 31.46]], "largest_force_eV_per_A": 0.016}, "run_times": ["structure search with the learned potential PET-MAD and D3 (150 atoms): 255 s on 16 vCPUs (AMD EPYC).", "r²SCAN+rVV10 potentials and edges of a bulk crystal in our DFT code (2 atoms): 4 s on 16 vCPUs (AMD EPYC).", "HSE06 band edges of a bulk crystal in our DFT code (2 atoms): 8 s on 16 vCPUs (AMD EPYC).", "r²SCAN+rVV10 relaxation of a slab in our DFT code, 3 runs (66 to 150 atoms): 65 to 342 s each on 16 vCPUs (Intel Xeon).", "r²SCAN+rVV10 single point of a slab in our DFT code, 3 runs (66 to 150 atoms): 129 to 489 s each on 16 vCPUs (Intel Xeon)."]}